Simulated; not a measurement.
{"formula": "Cs2GeB4S9", "space_group": "C2", "property": "effective masses", "method": {"name": "r²SCAN+rVV10 without spin–orbit coupling or phonons, as the bare bands' conductivity masses, averaged over each edge's carriers at 300 K", "program": "The DFT code and BoltzTraP2 26.3.1", "known_error": "In our tests against HSE06 with spin–orbit coupling, r²SCAN's mean masses were 8% off for the electrons of 12 semiconductors and 13% off for the holes of nine, which were mostly too light."}, "notes": ["A carrier's mass is the harmonic mean over directions.", "The distance to the next band is the least at one k-point, among the states within 0.1 eV of the edge.", "Coordinates of k are in the reciprocal axes of the conventional cell.", "The remaining notes are on the crystal's structure and ground state.", "The gap in r²SCAN+rVV10 is typically 20 to 30% too narrow, by our tests."], "structure": {"cell": {"a": 10.941, "b": 12.805, "c": 7.586, "beta": 131.87}, "sites": [["Cs", "2a", 0, 0, 0], ["Cs", "2b", 0, 0.2378, 0.5], ["Ge", "2a", 0, 0.5094, 0], ["B", "4c", 0.0948, 0.713, 0.8224], ["B", "4c", 0.1712, 0.8547, 0.5999], ["S", "2b", 0, 0.9459, 0.5], ["S", "4c", 0.1169, 0.7493, 0.3681], ["S", "4c", 0.153, 0.4286, 0.348], ["S", "4c", 0.1795, 0.5958, 0.0057], ["S", "4c", 0.2339, 0.2796, 0.1137]], "relaxed_in": "r²SCAN+rVV10", "starting_structure": "a guess, made by putting other elements into another crystal's structure, and relaxing or resizing it with learned potentials"}, "values": {"electron_mass_mₑ": 1.2, "electron_masses_by_direction_mₑ": {"at 9° from the normal to the bc plane": 0.66, "along b": 1.1, "at 9° from c": 5.8}, "electron_density_of_states_mass_mₑ": 1.4, "effective_density_of_conduction_states_at_300_K_per_cm3": 4.2e+19, "conduction_bottom_at": "zone-boundary point k = (0, 1, 0)", "distance_to_the_next_conduction_band_eV": 0.36, "hole_mass_mₑ": 2.5, "hole_masses_by_direction_mₑ": {"at 19° from the normal to the ab plane": 1.5, "along b": 3.0, "at 19° from a": 4.8}, "hole_density_of_states_mass_mₑ": 2.4, "effective_density_of_valence_states_at_300_K_per_cm3": 9.1e+19, "valence_top_at": "Γ", "distance_to_the_next_valence_band_eV": 0.34}, "ground_state": {"method": "r²SCAN+rVV10", "program": "dft", "energy_above_hull_meV_per_atom": 0, "magnetic_order": "none"}, "run_times": {"this_property": ["r²SCAN+rVV10 single point with band energies, 5 runs (16 atoms, 3×3×3 k-mesh): from 13 s (bands at 48 k-points) to 69 s (bands at 288 k-points) on 16 vCPUs, summing to 2.6 min.", "BoltzTraP2, band interpolation and Boltzmann transport (16 atoms, 4 bands, 554 irreducible k-points): 4 s on 4 vCPUs (Intel Xeon).", "Together these used 42 vCPU-minutes."]}}